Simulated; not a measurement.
{"formula": "Zr5Ge3N", "space_group": "P6_3/mcm", "property": "orbital make-up of the electronic states", "method": {"name": "r²SCAN, with Löwdin's projections of the states", "program": "our DFT code", "known_error": "In our tests on 61 crystals, our DFT code and VASP agreed within 0.05 eV on a centre and 1 point on a share nine times in ten, but another choice of orbitals often changes a share by 10 to 60% of itself, and typically moves a centre by 0.1 eV, or by 0.3 for an early metal's d and 0.7 for a metal's p."}, "notes": ["Our DFT code projects the states on free atoms' orbitals, made orthogonal by Löwdin's method, and our own script averages over energy, so counts and shares are approximate.", "A shell's centre is the mean energy of the middle 80% of its filled states, over all its element's atoms, and its marks are the means around their 10% and 90% points. Its count includes its share of the bonds, so a formally empty shell has one too.", "What a shell has below the lowest energy that is counted, as in the 2s bands of N, O and F, is left out, so its count can be short.", "Energies are from the Fermi level, and states are counted down to −12 eV, or −17 for Ge 4s. A shell may have gaps between its marks, so its centre is a mean and needn't be a level. Weight in a distant band can pull a mark far out, and the centre too.", "Densities of states are of both spins, and are converged to about 5%, except beside narrow peaks and in dips. Those at the Fermi level are averaged over about 0.1 eV, so beside a steep edge they take in its tail.", "The rest of the states lies in shells that aren't named, such as most elements' outer s, or in no orbital, as between the atoms. Most metals' empty p shells aren't projected on, so their neighbours' counts and shares take in part of that weight."], "values": {"filled_shells": {"Zr 4d": {"electrons_per_atom": 3.0, "centre_eV": -2.3, "lower_mark_eV": -6.2, "upper_mark_eV": -0.4}, "Ge 4s": {"electrons_per_atom": 1.3, "centre_eV": -8.95, "lower_mark_eV": -9.9, "upper_mark_eV": -6.4}, "Ge 4p": {"electrons_per_atom": 3.0, "centre_eV": -2.8, "lower_mark_eV": -4.7, "upper_mark_eV": -1.3}, "N 2p": {"electrons_per_atom": 4.1, "centre_eV": -4.52, "lower_mark_eV": -5.6, "upper_mark_eV": -2.6}}, "states_at_the_fermi_level_per_eV_per_atom": 0.39, "mean_states_per_eV_per_atom_in_ranges_from_the_fermi_level": {"−1.5 to 0 eV": 0.52, "−0.3 to 0 eV": 0.54, "0 to 0.3 eV": 0.3, "0 to 1.5 eV": 0.4}, "shares_at_the_fermi_level_percent": {"Zr 4d": 86, "Ge 4p": 8, "N 2p": 2, "the rest": 4}, "states_at_the_fermi_level_per_eV_per_atom_of_its_element": {"Zr 4d": 0.59, "Ge 4s": 0.004, "Ge 4p": 0.09, "N 2p": 0.066}}, "structure": {"cell": {"a": 7.997, "c": 5.66}, "sites": [["Zr", "4d", "1/3", "2/3", 0], ["Zr", "6g", 0.2317, 0, 0.25], ["Ge", "6g", 0.596, 0, 0.25], ["N", "2b", 0, 0, 0]], "relaxed_in": "r²SCAN", "starting_structure": "a guess, made by putting other elements into another crystal's structure, and relaxing or resizing it with learned potentials"}, "ground_state": {"method": "r²SCAN", "program": "our DFT code", "energy_above_hull_meV_per_atom": 0, "magnetic_order": "none"}, "notes_on_the_results": {"notes": ["Within 1.5 eV of the Fermi level the density of states, per eV and atom and averaged over about 0.1 eV, is highest (0.82) at the lower end of that range. Within 1.5 eV of the Fermi level it is lowest (0.28) at +0.15 eV."]}, "run_times": {"this_property": ["Our DFT code, r²SCAN single point with density of states (18 atoms, 175 k-points, 1,200-point k-mesh for the density of states): 30 s on 16 vCPUs (AMD EPYC)."]}}